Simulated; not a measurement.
{"series": "Covers on the 1.24 nm (111) film of NiSi2 (fluorite) with both faces ending in Si that, as cut, lies 0.78 Å above the next layer, of Ni", "what_changes": "the element on its upper face, at 8.0 atoms per nm²", "about": "These values are gathered from the members' own records, and the series may have further members that aren't given here. A pair of members is compared in the methods that have both. The methods disagree on it if two put it in opposite orders, each by more than any stated margin, and it's otherwise too close to tell if one is within that margin. Signs are counted likewise. A percentage is null where the mean size is within the margin. Agreement between methods doesn't show that they're right.", "quantities": [{"quantity": "the change in the ballistic conductance along [10-1], in % of the bare film's", "methods_and_checks": ["Plane-wave DFT in VASP, for perfect, free-standing cuts through the crystal, relaxed in r²SCAN, and scaled to each other method's lattice. The cover has one atom in each repeat of the bare film, or 8.0 per nm². It's perfectly ordered, so it changes the bands but scatters nothing. Its atoms lie 3.8 Å apart, in rows that are 3.3 Å apart and run at 60° to [10-1] and 30° to [1-21]. Sizes are nominal. The ballistic conductance counts the open channels at 300 K, and isn't a resistivity. It hasn't been checked against measurements."], "members": [{"member": "Cl", "r²SCAN": -8.0, "PBEsol": -15.0, "RPBE": -17.0}, {"member": "F", "r²SCAN": -8.0, "PBEsol": -17.0, "RPBE": -19.0}, {"member": "H", "r²SCAN": -8.0, "PBEsol": -7.0, "RPBE": -12.0}, {"member": "N", "note": "In r²SCAN the cover is unstable to its molecules at this coverage.", "r²SCAN": -29.0, "PBEsol": -33.0, "RPBE": -36.0}, {"member": "O", "r²SCAN": -15.0, "PBEsol": -18.0, "RPBE": -20.0}], "agreement": {"margin": 3.0, "all methods": {"on_each_member's_sign": {"agree": 5, "disagree": 0}, "on_each_pair's_order": {"agree": 5, "disagree": 0, "too_close_to_tell": 5}}, "PBEsol against r²SCAN": {"on_each_member's_sign": {"agree": 5, "disagree": 0}, "on_each_pair's_order": {"agree": 5, "disagree": 0, "too_close_to_tell": 5}, "mean_difference": -4.4, "mean_absolute_difference_as_percent_of_the_mean_size": 35.3, "mean_absolute_difference_in_changes_between_members_as_percent_of_their_mean_size": 49.0}, "RPBE against r²SCAN": {"on_each_member's_sign": {"agree": 5, "disagree": 0}, "on_each_pair's_order": {"agree": 5, "disagree": 0, "too_close_to_tell": 5}, "mean_difference": -7.2, "mean_absolute_difference_as_percent_of_the_mean_size": 52.9, "mean_absolute_difference_in_changes_between_members_as_percent_of_their_mean_size": 36.7}}}, {"quantity": "the change in the ballistic conductance along [1-21], in % of the bare film's", "methods_and_checks": ["Plane-wave DFT in VASP, for perfect, free-standing cuts through the crystal, relaxed in r²SCAN, and scaled to each other method's lattice. The cover has one atom in each repeat of the bare film, or 8.0 per nm². It's perfectly ordered, so it changes the bands but scatters nothing. Its atoms lie 3.8 Å apart, in rows that are 3.3 Å apart and run at 60° to [10-1] and 30° to [1-21]. Sizes are nominal. The ballistic conductance counts the open channels at 300 K, and isn't a resistivity. It hasn't been checked against measurements."], "members": [{"member": "Cl", "r²SCAN": -9.0, "PBEsol": -16.0, "RPBE": -18.0}, {"member": "F", "r²SCAN": -9.0, "PBEsol": -19.0, "RPBE": -20.0}, {"member": "H", "r²SCAN": -9.0, "PBEsol": -8.0, "RPBE": -12.0}, {"member": "N", "note": "In r²SCAN the cover is unstable to its molecules at this coverage.", "r²SCAN": -15.0, "PBEsol": -20.0, "RPBE": -23.0}, {"member": "O", "r²SCAN": -10.0, "PBEsol": -14.0, "RPBE": -16.0}], "agreement": {"margin": 3.0, "all methods": {"on_each_member's_sign": {"agree": 5, "disagree": 0}, "on_each_pair's_order": {"agree": 3, "disagree": 0, "too_close_to_tell": 7}}, "PBEsol against r²SCAN": {"on_each_member's_sign": {"agree": 5, "disagree": 0}, "on_each_pair's_order": {"agree": 3, "disagree": 0, "too_close_to_tell": 7}, "mean_difference": -5.0, "mean_absolute_difference_as_percent_of_the_mean_size": 51.9, "mean_absolute_difference_in_changes_between_members_as_percent_of_their_mean_size": null}, "RPBE against r²SCAN": {"on_each_member's_sign": {"agree": 5, "disagree": 0}, "on_each_pair's_order": {"agree": 3, "disagree": 0, "too_close_to_tell": 7}, "mean_difference": -7.4, "mean_absolute_difference_as_percent_of_the_mean_size": 71.2, "mean_absolute_difference_in_changes_between_members_as_percent_of_their_mean_size": null}}}]}